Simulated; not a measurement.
{"material": "P-42₁m BaS₃(101) on Fm-3m Cs₂TeBr₆(111)", "family": "junctions of semiconductors and insulators", "design": {"substrate": "Cs2TeBr6", "film": "BaS3", "fit": 1}, "method": "One abrupt interface between two stoichiometric slabs in vacuum, at 0 K, with the film strained to the substrate. Indices are on the axes of each space group's standard setting. Each crystal was relaxed beforehand in r²SCAN+rVV10 in VASP. The learned potential PET-MAD ranked its faces and endings, and with D3 chose the arrangement, and but for magnetic metals and some other magnets set the film's thinning and inner displacements and each slab's far face, which DFT holds as they are. r²SCAN+rVV10 in our DFT code (PAW, 480 eV, dipole correction) relaxed up to 6 Å on each side of the interface, and the same atoms of each slab alone, for up to three pairs of endings. The values are those of the pair with the highest work of separation less the cost of its two cuts, which is the potential's less what the bare slabs gain in DFT. Band edges are those of the unstrained bulk crystals in HSE06, plus any spin–orbit shift from r²SCAN in VASP, lined up by the atoms' potentials in each slab's middle, and followed to the interface along any field there.", "check_against_measurements": {"summary": "The valence offsets were compared with published measurements on 103 pairs, whatever face was measured, and the conduction offsets on 40, many of them derived from measured gaps. They were 0.91 and 0.93 eV off (root mean square). Half of the valence offsets were within 0.38 eV, but 19 missed by over 1 eV, and the worst by 3.9 eV. Sorted afterwards, those with a face that is said to be made neutral by a partly filled plane, or with a warning of a field, did no better than predicting no change, and those with a gap of over 6 eV were about 1.2 eV off. The work and the dipole are unchecked. About a fifth of the library was added after this comparison: most of its magnets, ordered alloys and semimetals, every crystal of over 24 atoms, and those with Pr, Nd or a noble gas.", "properties": {"valence offset": {"bar": "missed, with a mean error in a change of 0.92 eV, against a bar of 0.35 and 1.76 for predicting no change", "least_change_taken_as_resolved": "0.95 eV"}, "conduction offset": {"bar": "missed, with a mean error in a change of 0.70 eV, against a bar of 0.35 and 1.42 for predicting no change", "least_change_taken_as_resolved": "0.95 eV"}}}, "known_limit": "Our DFT code often warns that a k-mesh, which is shifted off Γ, lacks the crystal's symmetry. For 107 bulk crystals with that warning, the HSE06 gaps were within 0.1 eV of VASP's. Its effect on the slabs is untested.", "warnings": ["Nothing tests how far the two crystals would react in time, or whether this interface could be grown. Other faces, endings or oxygen contents can give very different values."], "substrate": {"formula": "Cs2TeBr6", "space_group": "Fm-3m", "lattice_lengths_A": [10.878, 10.878, 10.878], "face": "(111)", "cells_in_the_ending": 1, "outer_planes_before_relaxing": "CsBr₃, Te at 1.6 Å", "on_the_relaxed_bare_face": "each element's outermost atom lies at a depth of 0.0 Å for Br, 0.2 Å for Cs and 1.5 Å for Te", "hse06_gap_eV": 2.44, "r2scan_rvv10_gap_without_spin_orbit_coupling_eV": 2.11, "spin_orbit_coupling_included": true, "bare_ionisation_energy_eV": 6.23, "bare_electron_affinity_eV": 3.8}, "film": {"formula": "BaS3", "space_group": "P-42_1m", "lattice_lengths_A": [6.869, 6.869, 4.164], "face": "(101)", "cells_in_the_ending": 1, "outer_planes_before_relaxing": "S, Ba at 0.6 Å, S₂ at 1.3 Å, S₂ at 1.6 Å", "on_the_relaxed_bare_face": "each element's outermost atom lies at a depth of 0.0 Å for S and 0.8 Å for Ba", "note": "The lattice lengths are the unstrained crystal's, and the bare levels the strained film's.", "hse06_gap_eV": 2.45, "r2scan_rvv10_gap_without_spin_orbit_coupling_eV": 1.77, "spin_orbit_coupling_included": true, "bare_ionisation_energy_eV": 5.01, "bare_electron_affinity_eV": 2.56}, "fit": "2 cells of BaS₃(101) on 2 of Cs₂TeBr₆(111), with [10-1] along [10-1], in 102.5 Å² and 150 atoms; the film is strained by −3.0% and −4.2% in the plane and +3.0% along its normal", "values": {"valence_offset_eV": 1.65, "conduction_offset_eV": 1.66, "work_of_separation_J_per_m2": 0.28, "shortest_distance_across_A": 3.39, "interface_dipole_eV": 0.42, "alignment": "staggered (type II), with the lower conduction edge in Cs₂TeBr₆ and the higher valence edge in BaS₃"}, "standard_errors": {}, "definitions": {"valence_offset_eV": "The film's valence edge less the substrate's.", "conduction_offset_eV": "The film's conduction edge less the substrate's.", "work_of_separation_J_per_m2": "The energy to part the interface into two relaxed slabs, with the film still strained.", "shortest_distance_across_A": "The shortest distance between an atom of the substrate and one of the film.", "interface_dipole_eV": "How far joining raises the film's levels against the substrate's, from where a common vacuum level puts them."}, "search": ["the learned potential PET-MAD, with D3's dispersion, relaxed 32 placings, and has a work of separation of 0.31 J/m² for this one", "Cs₂TeBr₆ ends, before relaxing and in one cell of its face, in CsBr₃, Te at 1.6 Å", "BaS₃ ends, before relaxing and in one cell of its face, in S, Ba at 0.6 Å, S₂ at 1.3 Å, S₂ at 1.6 Å"], "other_endings": [], "bonding": "shortest distance across 3.39 Å (S–Cs, the film's atom first); contacts within 1.17 times their covalent radii and 0.7 Å of both atoms' shortest: S–Cs 2.9 per nm² at 3.39–3.95 Å, Ba–Br 2.9 per nm² at 3.44–3.85 Å", "structure": {"cell_A": [[7.692, 0.0, 0.0], [0.0, 13.323, 0.0], [0.0, 0.0, 53.76]], "symbols": "Cs Br Br Br Te Br Br Br Cs Cs Br Br Br Te Br Br Br Cs Cs Br Br Br Te Br Br Br Cs Cs Br Br Br Te Br Br Br Cs Cs Br Br Br Te Br Br Br Cs Cs Br Br Br Te Br Br Br Cs S Ba S S S S Ba S S Ba S S S S Ba S S Ba S S S S Ba S S Ba S S S S Ba S S Ba S S S S Ba S S Ba S S S S Ba S S Ba S S S S Ba S S Ba S S S S Ba S S Ba S S S S Ba S S Ba S S S S Ba S S Ba S S S S Ba S S Ba S S S S Ba S", "substrate_atoms": 54, "positions_from_the_learned_potential_A": [[0.01, 0.0, 7.18], [1.91, 3.34, 7.04], [3.84, 13.31, 7.03], [5.78, 3.34, 7.04], [3.85, 2.22, 8.56], [5.75, 1.12, 10.17], [3.85, 4.42, 10.17], [1.94, 1.12, 10.17], [0.0, 4.44, 10.21], [3.85, 2.22, 13.35], [5.77, 5.55, 13.35], [0.0, 2.22, 13.35], [1.92, 5.55, 13.35], [7.69, 4.44, 14.92], [1.92, 3.33, 16.49], [0.0, 6.66, 16.49], [5.77, 3.33, 16.49], [0.0, 0.0, 16.49], [7.69, 4.42, 19.57], [5.79, 1.08, 19.93], [3.79, 4.45, 19.68], [1.92, 1.14, 19.71], [0.11, 13.32, 21.35], [5.83, 5.55, 22.67], [0.2, 2.21, 22.97], [1.82, 5.62, 22.88], [3.87, 2.45, 22.88], [3.85, 6.66, 7.18], [5.76, 10.0, 7.04], [7.69, 6.65, 7.03], [1.93, 10.0, 7.04], [0.0, 8.88, 8.56], [1.9, 7.79, 10.17], [0.0, 11.08, 10.17], [5.79, 7.78, 10.17], [3.85, 11.1, 10.21], [7.69, 8.88, 13.35], [1.93, 12.21, 13.35], [3.85, 8.89, 13.35], [5.77, 12.21, 13.35], [3.85, 11.1, 14.92], [5.77, 9.99, 16.49], [3.85, 13.32, 16.49], [1.93, 9.99, 16.49], [3.85, 6.66, 16.49], [3.87, 11.14, 19.53], [1.91, 7.72, 19.6], [0.06, 11.18, 19.69], [5.69, 7.74, 19.6], [3.83, 6.7, 21.23], [2.17, 12.28, 22.87], [3.77, 9.0, 22.61], [6.09, 12.06, 23.07], [7.66, 8.89, 22.47], [3.32, 4.65, 46.73], [0.64, 3.38, 45.87], [5.38, 2.23, 45.42], [0.28, 0.15, 45.29], [3.78, 3.51, 45.08], [6.37, 5.54, 45.06], [3.55, 0.01, 44.25], [0.73, 1.28, 43.61], [1.32, 4.64, 42.96], [6.21, 3.37, 42.44], [3.39, 2.18, 41.67], [5.87, 0.08, 41.63], [1.76, 3.41, 41.36], [4.24, 5.51, 41.32], [1.39, 0.04, 40.55], [6.29, 1.29, 40.01], [6.95, 4.63, 39.3], [4.17, 3.37, 38.76], [1.33, 2.16, 38.0], [3.81, 0.07, 37.95], [7.41, 3.41, 37.69], [2.18, 5.51, 37.65], [7.01, 0.04, 36.88], [4.22, 1.29, 36.35], [4.88, 4.63, 35.63], [2.11, 3.37, 35.1], [6.96, 2.16, 34.33], [1.74, 0.07, 34.29], [5.34, 3.41, 34.03], [0.11, 5.51, 33.98], [4.94, 0.04, 33.21], [2.15, 1.29, 32.68], [2.82, 4.63, 31.96], [0.04, 3.37, 31.43], [4.86, 2.15, 30.71], [7.35, 0.08, 30.62], [3.25, 3.39, 30.37], [5.73, 5.51, 30.36], [2.88, 0.03, 29.44], [0.08, 1.28, 29.0], [0.73, 4.58, 28.37], [5.54, 3.35, 27.86], [2.68, 2.18, 26.78], [5.28, 0.08, 27.05], [1.06, 3.44, 26.68], [3.79, 5.52, 26.55], [0.73, 13.26, 25.78], [5.74, 1.38, 25.53], [3.32, 11.31, 46.73], [0.64, 10.04, 45.87], [5.38, 8.89, 45.42], [0.28, 6.81, 45.29], [3.78, 10.17, 45.08], [6.37, 12.21, 45.06], [3.55, 6.67, 44.25], [0.73, 7.94, 43.61], [1.32, 11.3, 42.96], [6.21, 10.03, 42.44], [3.39, 8.84, 41.67], [5.87, 6.74, 41.63], [1.76, 10.07, 41.36], [4.24, 12.17, 41.32], [1.39, 6.7, 40.55], [6.29, 7.95, 40.01], [6.95, 11.29, 39.3], [4.17, 10.03, 38.76], [1.33, 8.82, 38.0], [3.81, 6.73, 37.95], [7.41, 10.08, 37.69], [2.18, 12.17, 37.65], [7.01, 6.7, 36.88], [4.22, 7.95, 36.35], [4.88, 11.29, 35.63], [2.11, 10.03, 35.1], [6.96, 8.82, 34.33], [1.74, 6.73, 34.29], [5.34, 10.08, 34.03], [0.11, 12.17, 33.98], [4.94, 6.7, 33.21], [2.15, 7.95, 32.68], [2.82, 11.29, 31.96], [0.04, 10.03, 31.43], [4.87, 8.82, 30.68], [7.37, 6.74, 30.63], [3.24, 10.06, 30.36], [5.72, 12.16, 30.35], [2.91, 6.69, 29.48], [0.1, 7.95, 29.01], [0.7, 11.27, 28.29], [5.55, 10.01, 27.78], [2.74, 8.81, 26.9], [5.39, 6.76, 26.98], [1.15, 10.09, 26.65], [3.68, 12.17, 26.57], [0.84, 6.57, 25.97], [5.86, 8.04, 25.43]], "relaxed_positions_A": [[0.01, 0.0, 7.18], [1.91, 3.34, 7.04], [3.84, 13.31, 7.03], [5.78, 3.34, 7.04], [3.85, 2.22, 8.56], [5.75, 1.12, 10.17], [3.85, 4.42, 10.17], [1.94, 1.12, 10.17], [0.0, 4.44, 10.21], [3.85, 2.22, 13.35], [5.77, 5.55, 13.35], [0.0, 2.22, 13.35], [1.92, 5.55, 13.35], [7.69, 4.44, 14.92], [1.92, 3.33, 16.49], [0.0, 6.66, 16.49], [5.77, 3.33, 16.49], [0.0, 0.0, 16.49], [7.68, 4.42, 19.64], [5.78, 1.11, 19.83], [3.79, 4.44, 19.66], [1.94, 1.13, 19.7], [0.06, 13.33, 21.31], [5.79, 5.54, 22.67], [0.14, 2.24, 22.88], [1.81, 5.63, 22.84], [3.82, 2.4, 22.92], [3.85, 6.66, 7.18], [5.76, 10.0, 7.04], [7.69, 6.65, 7.03], [1.93, 10.0, 7.04], [0.0, 8.88, 8.56], [1.9, 7.79, 10.17], [0.0, 11.08, 10.17], [5.79, 7.78, 10.17], [3.85, 11.1, 10.21], [7.69, 8.88, 13.35], [1.93, 12.21, 13.35], [3.85, 8.89, 13.35], [5.77, 12.21, 13.35], [3.85, 11.1, 14.92], [5.77, 9.99, 16.49], [3.85, 13.32, 16.49], [1.93, 9.99, 16.49], [3.85, 6.66, 16.49], [3.87, 11.14, 19.63], [1.89, 7.74, 19.58], [0.06, 11.17, 19.65], [5.7, 7.75, 19.61], [3.82, 6.7, 21.22], [2.06, 12.26, 22.89], [3.76, 8.96, 22.64], [5.94, 12.1, 22.91], [7.66, 8.93, 22.52], [3.33, 4.64, 46.69], [0.65, 3.36, 45.83], [5.39, 2.22, 45.38], [0.29, 0.14, 45.25], [3.79, 3.49, 45.04], [6.38, 5.53, 45.02], [3.57, -0.0, 44.2], [0.74, 1.26, 43.57], [1.34, 4.63, 42.92], [6.23, 3.36, 42.4], [3.4, 2.17, 41.63], [5.88, 0.07, 41.59], [1.77, 3.4, 41.31], [4.26, 5.5, 41.28], [1.4, 0.03, 40.51], [6.3, 1.28, 39.97], [6.96, 4.62, 39.26], [4.19, 3.36, 38.72], [1.35, 2.15, 37.96], [3.82, 0.06, 37.91], [7.42, 3.4, 37.65], [2.19, 5.5, 37.61], [7.03, 0.03, 36.84], [4.23, 1.28, 36.3], [4.9, 4.62, 35.59], [2.12, 3.36, 35.06], [6.97, 2.15, 34.29], [1.75, 0.06, 34.25], [5.36, 3.4, 33.98], [0.12, 5.5, 33.94], [4.96, 0.03, 33.17], [2.17, 1.28, 32.64], [2.83, 4.62, 31.92], [0.05, 3.36, 31.39], [4.88, 2.14, 30.65], [7.38, 0.07, 30.59], [3.26, 3.38, 30.33], [5.74, 5.5, 30.31], [2.9, 0.02, 29.45], [0.1, 1.28, 28.96], [0.74, 4.57, 28.33], [5.56, 3.35, 27.8], [2.71, 2.2, 26.71], [5.3, 0.1, 27.03], [1.06, 3.44, 26.62], [3.82, 5.54, 26.5], [0.76, 13.27, 25.9], [5.8, 1.35, 25.46], [3.33, 11.3, 46.69], [0.65, 10.03, 45.83], [5.39, 8.88, 45.38], [0.29, 6.8, 45.25], [3.79, 10.16, 45.04], [6.38, 12.19, 45.02], [3.57, 6.66, 44.2], [0.74, 7.92, 43.57], [1.34, 11.29, 42.92], [6.23, 10.02, 42.4], [3.4, 8.83, 41.63], [5.88, 6.73, 41.59], [1.77, 10.06, 41.31], [4.26, 12.16, 41.28], [1.4, 6.69, 40.51], [6.3, 7.94, 39.97], [6.96, 11.28, 39.26], [4.19, 10.02, 38.72], [1.35, 8.81, 37.96], [3.82, 6.72, 37.91], [7.42, 10.06, 37.65], [2.19, 12.16, 37.61], [7.03, 6.69, 36.84], [4.23, 7.94, 36.3], [4.9, 11.28, 35.59], [2.12, 10.02, 35.06], [6.97, 8.81, 34.29], [1.75, 6.72, 34.25], [5.36, 10.06, 33.98], [0.12, 12.16, 33.94], [4.96, 6.69, 33.17], [2.17, 7.94, 32.64], [2.83, 11.28, 31.92], [0.05, 10.02, 31.39], [4.88, 8.82, 30.63], [7.39, 6.73, 30.6], [3.25, 10.06, 30.32], [5.74, 12.16, 30.31], [2.92, 6.69, 29.47], [0.12, 7.94, 28.98], [0.72, 11.25, 28.29], [5.57, 10.01, 27.75], [2.76, 8.83, 26.85], [5.4, 6.8, 26.95], [1.15, 10.09, 26.63], [3.72, 12.18, 26.54], [0.85, 6.59, 26.02], [5.9, 8.03, 25.37]], "largest_force_eV_per_A": 0.046}, "run_times": ["structure search with the learned potential PET-MAD and D3 (150 atoms): 239 s on 16 vCPUs (AMD EPYC).", "r²SCAN+rVV10 potentials and edges of a bulk crystal in our DFT code, 2 runs (8 to 9 atoms): 5 to 10 s each on 16 vCPUs (AMD EPYC, Intel Xeon).", "HSE06 band edges of a bulk crystal in our DFT code, 2 runs (8 to 9 atoms): 14 to 15 s each on 16 vCPUs (AMD EPYC, Intel Xeon).", "r²SCAN+rVV10 relaxation of a slab in our DFT code, 3 runs (54 to 150 atoms): 20 to 253 s each on 16 vCPUs (AMD EPYC).", "r²SCAN+rVV10 single point of a slab in our DFT code, 3 runs (54 to 150 atoms): 25 to 212 s each on 16 vCPUs (AMD EPYC)."]}